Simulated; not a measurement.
{"material": "C2/m CuAl(10-1) on P-3m1 BaMg₂Sb₂(0001)", "family": "metals on semiconductors and insulators", "design": {"substrate": "BaMg2Sb2", "film": "CuAl", "fit": 1}, "method": "One abrupt interface between two stoichiometric slabs in vacuum, at 0 K, with the film strained to the substrate. Indices are on the axes of each space group's standard setting. Each crystal was relaxed beforehand in r²SCAN+rVV10 in VASP. The learned potential PET-MAD ranked its faces and endings, and with D3 chose the arrangement, and but for magnetic metals and some other magnets set the film's thinning and inner displacements and each slab's far face, which DFT holds as they are. r²SCAN+rVV10 in our DFT code (PAW, 480 eV, dipole correction) relaxed up to 6 Å on each side of the interface, and the same atoms of each slab alone, for up to three pairs of endings. The values are those of the pair with the highest work of separation less the cost of its two cuts, which is the potential's less what the bare slabs gain in DFT. Band edges are those of the unstrained bulk crystals in HSE06, plus any spin–orbit shift from r²SCAN in VASP, lined up by the atoms' potentials in each slab's middle, and followed to the interface along any field there.", "check_against_measurements": {"summary": "The barriers were compared with published measurements on 249 pairs, whatever face was measured and with a pair's two barriers related by its measured gap, and were 0.45 eV off for electrons and 0.53 for holes (root mean square), with the largest misses on wide gaps. Their differences between two substrates under one metal beat predicting none, though for electrons only narrowly without the gaps of over 5 eV, but those between two metals on one substrate didn't: they were 0.44 eV off against 0.38, though 70% of those measured at 0.2 eV or more had the right sign. The works were compared with those of 62 pairs, mostly from liquid drops on ceramics or glass and then raised by 28% (the median by which the solid metals' calculated surface energies exceed their liquids' measured surface tensions), and were 0.76 J/m² too high on average, most of all on nitrides, SiC and diamond, and their differences were worse than predicting none (1.04 against 0.54 J/m²). The dipole is unchecked. Where two metals' barriers were calculated to differ by 0.65 eV or more, the measured difference was typically a third of that, so a ranking of metals is the calculation's, and may not hold in real contacts. The 25 electron barriers that were calculated at 0.6 eV or less, with 1.5 eV or more for holes, were 0.5 eV too low on average. About a fifth of the library was added after this comparison: most of its magnets, ordered alloys and semimetals, every crystal of over 24 atoms, and those with Pr, Nd or a noble gas. Eleven electron barriers with those metals, seven of them Cr's, were then 0.77 eV off, or 0.43 without Cr on BN, which was 2.2 eV too low. Three more were stopped unfinished.", "properties": {"electron barrier": {"bar": "missed, with an error in a change of substrate of 0.63 eV, against a bar of 0.40 and 1.31 for predicting no change", "least_change_taken_as_resolved": "0.65 eV"}, "hole barrier": {"bar": "missed, with an error in a change of substrate of 0.80 eV, against a bar of 0.40 and 1.71 for predicting no change", "least_change_taken_as_resolved": "0.8 eV"}}, "failed": {"a barrier's change between two metals on one substrate": "an error of 0.44 eV, against a bar of 0.40 and 0.38 for predicting no change", "work of separation": "an error in a change of 1.04 J/m², against a bar of 0.45 and 0.54 for predicting no change"}}, "known_limit": "Against measurements of liquid metals on crystals with a gap, this method's works of separation did worse than predicting no change. They are those of ideal, clean faces, and can be many times the measured ones, above all on diamond, SiC and nitrides.", "warnings": ["Nothing tests how far the two crystals would react in time, or whether this interface could be grown. Other faces, endings or oxygen contents can give very different values."], "caution": "Some of these results are doubtful; see the notes after them.", "substrate": {"formula": "BaMg2Sb2", "space_group": "P-3m1", "lattice_lengths_A": [4.776, 4.776, 8.149], "face": "(0001)", "cells_in_the_ending": 1, "outer_planes_before_relaxing": "Mg, Sb at 0.9 Å", "on_the_relaxed_bare_face": "each element's outermost atom lies at a depth of 0.0 Å for Mg, 0.5 Å for Sb and 2.8 Å for Ba", "hse06_gap_eV": 1.17, "r2scan_rvv10_gap_without_spin_orbit_coupling_eV": 1.16, "spin_orbit_coupling_included": true, "bare_ionisation_energy_eV": 4.18, "bare_electron_affinity_eV": 3.01}, "film": {"formula": "CuAl", "space_group": "C2/m", "lattice_lengths_A": [11.932, 4.062, 6.834], "face": "(10-1)", "cells_in_the_ending": 1, "outer_planes_before_relaxing": "CuAl, Al at 0.5 Å, Cu₃Al at 1.3 Å, Al at 2.1 Å", "on_the_relaxed_bare_face": "each element's outermost atom lies at a depth of 0.0 Å for Al and 0.2 Å for Cu", "note": "The lattice lengths are the unstrained crystal's, and the bare levels the strained film's.", "bare_work_function_eV": 4.53}, "fit": "2 cells of CuAl(10-1) on 4 of BaMg₂Sb₂(0001), with [010] along [1-100], in 79.0 Å² and 140 atoms; the film is strained by +1.8% and −2.5% in the plane and +0.5% along its normal", "values": {"electron_barrier_eV": 0.41, "hole_barrier_eV": 0.75, "work_of_separation_J_per_m2": 1.53, "shortest_distance_across_A": 2.55, "interface_dipole_eV": 1.1}, "standard_errors": {}, "definitions": {"electron_barrier_eV": "The substrate's conduction edge less the Fermi level.", "hole_barrier_eV": "The Fermi level less the substrate's valence edge.", "work_of_separation_J_per_m2": "The energy to part the interface into two relaxed slabs, with the film still strained.", "shortest_distance_across_A": "The shortest distance between an atom of the substrate and one of the film.", "interface_dipole_eV": "How far joining raises the film's levels against the substrate's, from where a common vacuum level puts them."}, "search": ["the learned potential PET-MAD, with D3's dispersion, relaxed 48 placings of 3 pairs of endings, and has a work of separation of 1.68 J/m² for this one", "BaMg₂Sb₂ ends, before relaxing and in one cell of its face, in Mg, Sb at 0.9 Å", "CuAl ends, before relaxing and in one cell of its face, in CuAl, Al at 0.5 Å, Cu₃Al at 1.3 Å, Al at 2.1 Å"], "other_endings": ["in the same DFT with CuAl ending in Cu, Al at 0.3 Å, Cu₃Al at 1.1 Å, Al at 1.9 Å, which ranks 0.29 J/m² behind: electron barrier 0.67 eV, hole barrier 0.49 eV, dipole +0.69 eV and work of separation 1.28 J/m², with a bare work function of 4.38 eV for CuAl and Cu–Mg nearest across (its joined cell's furthest atom, of Al, moved 0.42 Å)", "in the same DFT with CuAl ending in Al, CuAl at 0.9 Å, Al at 1.3 Å, Cu₃Al at 2.1 Å, which ranks 0.29 J/m² behind: electron barrier 0.19 eV, hole barrier 0.98 eV, dipole +1.17 eV and work of separation 1.25 J/m², with a bare work function of 4.37 eV for CuAl and Cu–Mg nearest across (its joined cell's furthest atom, of Al, moved 1.92 Å; less sure, for a rearranged joined cell and a rearranged bare slab)"], "bonding": "shortest distance across 2.55 Å (Cu–Mg, the film's atom first); contacts within 1.17 times their covalent radii and 0.7 Å of both atoms' shortest: Cu–Mg 11.4 per nm² at 2.55–3.08 Å, Al–Sb 5.1 per nm² at 2.69–2.95 Å, Cu–Sb 2.5 per nm² at 2.75–2.78 Å, Al–Mg 7.6 per nm² at 2.85–3.06 Å", "structure": {"cell_A": [[0.0, 8.272, 0.0], [-9.552, 0.0, 0.0], [0.0, 0.0, 50.4]], "symbols": "Mg Sb Ba Sb Mg Mg Sb Ba Sb Mg Mg Sb Ba Sb Mg Mg Sb Ba Sb Mg Mg Sb Ba Sb Mg Mg Sb Ba Sb Mg Mg Sb Ba Sb Mg Mg Sb Ba Sb Mg Mg Sb Ba Sb Mg Mg Sb Ba Sb Mg Mg Sb Ba Sb Mg Mg Sb Ba Sb Mg Al Cu Al Cu Cu Al Cu Al Cu Al Al Cu Al Cu Cu Al Cu Al Cu Al Al Cu Al Cu Cu Al Cu Al Cu Al Al Cu Al Cu Cu Al Cu Al Cu Al Al Cu Al Cu Cu Al Cu Al Cu Al Al Cu Al Cu Cu Al Cu Al Cu Al Al Cu Al Cu Cu Al Cu Al Cu Al Al Cu Al Cu Cu Al Cu Al Cu Al", "substrate_atoms": 60, "positions_from_the_learned_potential_A": [[-2.39, 1.38, 7.05], [-4.78, 2.76, 7.58], [-4.77, 0.0, 9.88], [-2.39, 1.38, 12.07], [-4.78, 2.76, 12.94], [-2.39, 1.38, 14.96], [-4.78, 2.76, 15.84], [-4.78, 0.0, 18.03], [-2.39, 1.38, 20.22], [-4.78, 2.76, 21.09], [-2.39, 1.38, 23.11], [-4.78, 2.76, 23.99], [-4.84, 0.0, 26.17], [-2.42, 1.38, 28.2], [-5.03, 2.83, 29.06], [-4.78, 5.52, 7.05], [-7.17, 6.89, 7.58], [-7.16, 4.14, 9.88], [-4.78, 5.51, 12.07], [-7.16, 6.89, 12.94], [-4.78, 5.51, 14.96], [-7.16, 6.89, 15.84], [-7.16, 4.14, 18.03], [-4.78, 5.51, 20.22], [-7.16, 6.89, 21.09], [-4.78, 5.51, 23.11], [-7.16, 6.89, 23.99], [-7.15, 4.11, 26.13], [-4.69, 5.53, 28.38], [-7.05, 7.0, 29.21], [-7.17, 1.38, 7.05], [-0.0, 2.76, 7.58], [-9.55, 0.0, 9.88], [-7.16, 1.38, 12.07], [0.0, 2.76, 12.94], [-7.16, 1.38, 14.96], [0.0, 2.76, 15.84], [0.0, 0.0, 18.03], [-7.16, 1.38, 20.22], [0.0, 2.76, 21.09], [-7.16, 1.38, 23.11], [0.0, 2.76, 23.99], [-0.0, 8.24, 26.11], [-7.42, 1.42, 28.42], [-0.51, 2.99, 29.52], [-0.0, 5.52, 7.05], [-2.39, 6.89, 7.58], [-2.39, 4.14, 9.88], [-9.55, 5.51, 12.07], [-2.39, 6.89, 12.94], [-9.55, 5.51, 14.96], [-2.39, 6.89, 15.84], [-2.39, 4.14, 18.03], [-9.55, 5.51, 20.22], [-2.39, 6.89, 21.09], [-9.55, 5.51, 23.11], [-2.39, 6.89, 23.99], [-2.35, 4.18, 26.16], [-9.4, 5.49, 28.29], [-1.34, 7.37, 29.67], [-1.61, 3.14, 43.35], [-8.6, 3.14, 43.11], [-6.08, 3.14, 42.66], [-7.31, 1.07, 42.26], [-4.89, 1.07, 42.03], [-0.12, 1.07, 42.41], [-2.42, 1.07, 42.01], [-3.65, 7.27, 41.39], [-1.1, 7.27, 40.96], [-8.2, 7.27, 40.74], [-6.38, 1.07, 40.01], [-3.78, 1.07, 39.79], [-1.18, 1.07, 39.55], [-2.51, 7.27, 38.84], [-0.07, 7.27, 38.67], [-4.84, 7.27, 38.77], [-7.16, 7.27, 38.52], [-8.46, 1.07, 37.9], [-5.88, 1.06, 37.6], [-3.34, 1.08, 37.4], [-1.56, 7.25, 36.61], [-8.57, 3.14, 36.41], [-5.98, 3.13, 36.11], [-7.28, 1.07, 35.45], [-4.83, 1.06, 35.33], [-0.05, 1.06, 35.26], [-2.38, 1.06, 35.18], [-3.71, 7.26, 34.46], [-1.12, 7.27, 34.21], [-8.1, 7.26, 34.03], [-6.3, 1.03, 33.2], [-3.75, 1.07, 33.07], [-1.22, 1.06, 32.63], [-2.5, 7.25, 32.01], [-0.02, 7.27, 31.98], [-4.83, 7.27, 31.71], [-7.17, 7.22, 31.83], [-8.42, 1.03, 31.15], [-5.94, 1.01, 30.75], [-3.41, 1.04, 30.66], [-1.61, 7.27, 43.35], [-8.6, 7.27, 43.11], [-6.08, 7.27, 42.66], [-7.31, 5.2, 42.26], [-4.89, 5.2, 42.03], [-0.12, 5.21, 42.41], [-2.42, 5.2, 42.01], [-3.65, 3.14, 41.39], [-1.1, 3.14, 40.96], [-8.2, 3.13, 40.74], [-6.38, 5.2, 40.01], [-3.78, 5.2, 39.79], [-1.18, 5.2, 39.55], [-2.51, 3.14, 38.84], [-0.07, 3.13, 38.67], [-4.84, 3.14, 38.77], [-7.16, 3.13, 38.52], [-8.46, 5.2, 37.9], [-5.88, 5.2, 37.6], [-3.34, 5.22, 37.4], [-1.56, 3.12, 36.61], [-8.57, 7.27, 36.41], [-5.98, 7.27, 36.11], [-7.29, 5.2, 35.48], [-4.83, 5.2, 35.32], [-0.06, 5.2, 35.28], [-2.39, 5.2, 35.14], [-3.69, 3.14, 34.49], [-1.1, 3.12, 34.22], [-8.06, 3.12, 34.02], [-6.33, 5.2, 33.23], [-3.84, 5.21, 32.98], [-1.18, 5.19, 32.66], [-2.44, 3.13, 31.93], [-9.54, 3.11, 32.02], [-4.81, 3.08, 31.9], [-7.15, 3.13, 31.75], [-8.49, 5.18, 31.04], [-5.87, 5.15, 30.84], [-3.2, 5.15, 30.63]], "relaxed_positions_A": [[-2.39, 1.38, 7.05], [-4.78, 2.76, 7.58], [-4.77, 0.0, 9.88], [-2.39, 1.38, 12.07], [-4.78, 2.76, 12.94], [-2.39, 1.38, 14.96], [-4.78, 2.76, 15.84], [-4.78, 0.0, 18.03], [-2.39, 1.38, 20.22], [-4.78, 2.76, 21.09], [-2.39, 1.38, 23.11], [-4.78, 2.76, 23.99], [-4.83, 0.0, 26.18], [-2.41, 1.37, 28.2], [-4.98, 2.82, 29.06], [-4.78, 5.52, 7.05], [-7.17, 6.89, 7.58], [-7.16, 4.14, 9.88], [-4.78, 5.51, 12.07], [-7.16, 6.89, 12.94], [-4.78, 5.51, 14.96], [-7.16, 6.89, 15.84], [-7.16, 4.14, 18.03], [-4.78, 5.51, 20.22], [-7.16, 6.89, 21.09], [-4.78, 5.51, 23.11], [-7.16, 6.89, 23.99], [-7.15, 4.11, 26.15], [-4.71, 5.53, 28.38], [-7.06, 7.01, 29.23], [-7.17, 1.38, 7.05], [-0.0, 2.76, 7.58], [-9.55, 0.0, 9.88], [-7.16, 1.38, 12.07], [0.0, 2.76, 12.94], [-7.16, 1.38, 14.96], [0.0, 2.76, 15.84], [0.0, 0.0, 18.03], [-7.16, 1.38, 20.22], [0.0, 2.76, 21.09], [-7.16, 1.38, 23.11], [0.0, 2.76, 23.99], [0.0, 8.24, 26.14], [-7.4, 1.43, 28.41], [-0.52, 3.0, 29.55], [-0.0, 5.52, 7.05], [-2.39, 6.89, 7.58], [-2.39, 4.14, 9.88], [-9.55, 5.51, 12.07], [-2.39, 6.89, 12.94], [-9.55, 5.51, 14.96], [-2.39, 6.89, 15.84], [-2.39, 4.14, 18.03], [-9.55, 5.51, 20.22], [-2.39, 6.89, 21.09], [-9.55, 5.51, 23.11], [-2.39, 6.89, 23.99], [-2.35, 4.18, 26.19], [-9.4, 5.5, 28.31], [-1.33, 7.39, 29.7], [-1.63, 3.14, 43.37], [-8.63, 3.14, 43.13], [-6.11, 3.14, 42.67], [-7.34, 1.07, 42.27], [-4.91, 1.07, 42.04], [-0.14, 1.07, 42.42], [-2.45, 1.07, 42.02], [-3.68, 7.27, 41.41], [-1.13, 7.27, 40.97], [-8.22, 7.27, 40.75], [-6.41, 1.07, 40.03], [-3.81, 1.07, 39.81], [-1.21, 1.07, 39.56], [-2.54, 7.27, 38.85], [-0.09, 7.27, 38.69], [-4.87, 7.27, 38.79], [-7.19, 7.27, 38.53], [-8.49, 1.07, 37.91], [-5.91, 1.06, 37.62], [-3.36, 1.08, 37.42], [-1.58, 7.25, 36.63], [-8.59, 3.14, 36.42], [-6.01, 3.13, 36.13], [-7.28, 1.07, 35.45], [-4.84, 1.06, 35.34], [-0.06, 1.06, 35.25], [-2.39, 1.06, 35.21], [-3.72, 7.27, 34.48], [-1.12, 7.27, 34.22], [-8.08, 7.26, 34.04], [-6.3, 1.04, 33.2], [-3.75, 1.08, 33.09], [-1.23, 1.06, 32.63], [-2.49, 7.25, 32.02], [-0.01, 7.28, 32.0], [-4.82, 7.28, 31.74], [-7.16, 7.23, 31.85], [-8.4, 1.04, 31.16], [-5.93, 1.02, 30.74], [-3.41, 1.04, 30.67], [-1.63, 7.27, 43.37], [-8.63, 7.27, 43.13], [-6.11, 7.27, 42.67], [-7.34, 5.21, 42.27], [-4.91, 5.2, 42.04], [-0.14, 5.21, 42.42], [-2.45, 5.2, 42.02], [-3.68, 3.14, 41.41], [-1.13, 3.14, 40.97], [-8.22, 3.14, 40.75], [-6.41, 5.2, 40.03], [-3.81, 5.2, 39.81], [-1.21, 5.21, 39.56], [-2.54, 3.14, 38.85], [-0.09, 3.14, 38.69], [-4.87, 3.14, 38.79], [-7.19, 3.13, 38.53], [-8.49, 5.2, 37.91], [-5.91, 5.2, 37.62], [-3.36, 5.22, 37.42], [-1.58, 3.12, 36.63], [-8.59, 7.27, 36.42], [-6.01, 7.27, 36.13], [-7.3, 5.2, 35.48], [-4.84, 5.21, 35.33], [-0.07, 5.2, 35.28], [-2.41, 5.2, 35.14], [-3.7, 3.14, 34.52], [-1.11, 3.13, 34.22], [-8.04, 3.12, 34.04], [-6.33, 5.21, 33.25], [-3.85, 5.21, 32.99], [-1.19, 5.2, 32.65], [-2.44, 3.14, 31.95], [-9.53, 3.11, 32.04], [-4.81, 3.08, 31.9], [-7.15, 3.14, 31.78], [-8.45, 5.18, 31.08], [-5.86, 5.15, 30.84], [-3.21, 5.15, 30.64]], "largest_force_eV_per_A": 0.035}, "notes_on_the_results": {"warnings": ["The joined cell has rearranged, moving an atom of Mg in BaMg₂Sb₂ by 1.3 Å, and another search could end elsewhere."]}, "run_times": ["structure search with the learned potential PET-MAD and D3 (140 atoms): 194 s on 16 vCPUs (Intel Xeon).", "r²SCAN+rVV10 potentials and edges of a bulk crystal in our DFT code (5 atoms): 6 s on 16 vCPUs (AMD EPYC).", "HSE06 band edges of a bulk crystal in our DFT code (5 atoms): 8 s on 16 vCPUs (AMD EPYC).", "r²SCAN+rVV10 relaxation of a slab in our DFT code, 7 runs (60 to 140 atoms): 54 to 732 s each on 16 vCPUs (Intel Xeon).", "r²SCAN+rVV10 single point of a slab in our DFT code, 7 runs (60 to 140 atoms): 91 to 838 s each on 16 vCPUs (Intel Xeon)."]}